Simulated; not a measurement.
{"material": "Pm-3m LaCd(110) on F-43m BeTe(110)", "family": "metals on semiconductors and insulators", "design": {"substrate": "BeTe", "film": "LaCd", "fit": 1}, "method": "One abrupt interface between two stoichiometric slabs in vacuum, at 0 K, with the film strained to the substrate. Indices are on the axes of each space group's standard setting. Each crystal was relaxed beforehand in r²SCAN+rVV10 in VASP. The learned potential PET-MAD ranked its faces and endings, and with D3 chose the arrangement, and but for magnetic metals and some other magnets set the film's thinning and inner displacements and each slab's far face, which DFT holds as they are. r²SCAN+rVV10 in our DFT code (PAW, 480 eV, dipole correction) relaxed up to 6 Å on each side of the interface, and the same atoms of each slab alone, for up to three pairs of endings. The values are those of the pair with the highest work of separation less the cost of its two cuts, which is the potential's less what the bare slabs gain in DFT. Band edges are those of the unstrained bulk crystals in HSE06, plus any spin–orbit shift from r²SCAN in VASP, lined up by the atoms' potentials in each slab's middle, and followed to the interface along any field there.", "check_against_measurements": {"summary": "The barriers were compared with published measurements on 249 pairs, whatever face was measured and with a pair's two barriers related by its measured gap, and were 0.45 eV off for electrons and 0.53 for holes (root mean square), with the largest misses on wide gaps. Their differences between two substrates under one metal beat predicting none, though for electrons only narrowly without the gaps of over 5 eV, but those between two metals on one substrate didn't: they were 0.44 eV off against 0.38, though 70% of those measured at 0.2 eV or more had the right sign. The works were compared with those of 62 pairs, mostly from liquid drops on ceramics or glass and then raised by 28% (the median by which the solid metals' calculated surface energies exceed their liquids' measured surface tensions), and were 0.76 J/m² too high on average, most of all on nitrides, SiC and diamond, and their differences were worse than predicting none (1.04 against 0.54 J/m²). The dipole is unchecked. Where two metals' barriers were calculated to differ by 0.65 eV or more, the measured difference was typically a third of that, so a ranking of metals is the calculation's, and may not hold in real contacts. The 25 electron barriers that were calculated at 0.6 eV or less, with 1.5 eV or more for holes, were 0.5 eV too low on average. About a fifth of the library was added after this comparison: most of its magnets, ordered alloys and semimetals, every crystal of over 24 atoms, and those with Pr, Nd or a noble gas. Eleven electron barriers with those metals, seven of them Cr's, were then 0.77 eV off, or 0.43 without Cr on BN, which was 2.2 eV too low. Three more were stopped unfinished.", "properties": {"electron barrier": {"bar": "missed, with an error in a change of substrate of 0.63 eV, against a bar of 0.40 and 1.31 for predicting no change", "least_change_taken_as_resolved": "0.65 eV"}, "hole barrier": {"bar": "missed, with an error in a change of substrate of 0.80 eV, against a bar of 0.40 and 1.71 for predicting no change", "least_change_taken_as_resolved": "0.8 eV"}}, "failed": {"a barrier's change between two metals on one substrate": "an error of 0.44 eV, against a bar of 0.40 and 0.38 for predicting no change", "work of separation": "an error in a change of 1.04 J/m², against a bar of 0.45 and 0.54 for predicting no change"}}, "known_limit": "Against measurements of liquid metals on crystals with a gap, this method's works of separation did worse than predicting no change. They are those of ideal, clean faces, and can be many times the measured ones, above all on diamond, SiC and nitrides. Our DFT code often warns that a k-mesh, which is shifted off Γ, lacks the crystal's symmetry. For 107 bulk crystals with that warning, the HSE06 gaps were within 0.1 eV of VASP's. Its effect on the slabs is untested.", "warnings": ["Nothing tests how far the two crystals would react in time, or whether this interface could be grown. Other faces, endings or oxygen contents can give very different values."], "substrate": {"formula": "BeTe", "space_group": "F-43m", "lattice_lengths_A": [5.645, 5.645, 5.645], "face": "(110)", "cells_in_the_ending": 1, "outer_planes_before_relaxing": "BeTe, BeTe at 2.0 Å", "on_the_relaxed_bare_face": "each element's outermost atom lies at a depth of 0.0 Å for Te and 0.6 Å for Be", "hse06_gap_eV": 2.38, "r2scan_rvv10_gap_without_spin_orbit_coupling_eV": 2.3, "spin_orbit_coupling_included": true, "bare_ionisation_energy_eV": 5.41, "bare_electron_affinity_eV": 3.03}, "film": {"formula": "LaCd", "space_group": "Pm-3m", "lattice_lengths_A": [3.905, 3.905, 3.905], "face": "(110)", "cells_in_the_ending": 1, "outer_planes_before_relaxing": "LaCd, LaCd at 2.8 Å", "on_the_relaxed_bare_face": "each element's outermost atom lies at a depth of 0.0 Å for Cd and 0.0 Å for La", "note": "The lattice lengths are the unstrained crystal's, and the bare levels the strained film's.", "bare_work_function_eV": 3.3}, "fit": "1 cell of LaCd(110) on 1 of BeTe(110), with [001] along [1-10], in 22.5 Å² and 30 atoms; the film is strained by +2.2% and +2.2% in the plane and −2.1% along its normal", "values": {"electron_barrier_eV": 1.01, "hole_barrier_eV": 1.38, "work_of_separation_J_per_m2": 1.19, "shortest_distance_across_A": 2.93, "interface_dipole_eV": -0.74}, "standard_errors": {}, "definitions": {"electron_barrier_eV": "The substrate's conduction edge less the Fermi level.", "hole_barrier_eV": "The Fermi level less the substrate's valence edge.", "work_of_separation_J_per_m2": "The energy to part the interface into two relaxed slabs, with the film still strained.", "shortest_distance_across_A": "The shortest distance between an atom of the substrate and one of the film.", "interface_dipole_eV": "How far joining raises the film's levels against the substrate's, from where a common vacuum level puts them."}, "search": ["the learned potential PET-MAD, with D3's dispersion, relaxed 32 placings, and has a work of separation of 1.25 J/m² for this one", "BeTe ends, before relaxing and in one cell of its face, in BeTe, BeTe at 2.0 Å", "LaCd ends, before relaxing and in one cell of its face, in LaCd, LaCd at 2.8 Å"], "other_endings": [], "bonding": "shortest distance across 2.93 Å (Cd–Be, the film's atom first); contacts within 1.17 times their covalent radii and 0.7 Å of both atoms' shortest: Cd–Te 4.4 per nm² at 3.09 Å, La–Te 8.9 per nm² at 3.26–3.27 Å, La–Be 8.9 per nm² at 3.34–3.51 Å", "structure": {"cell_A": [[3.992, 0.0, 0.0], [0.0, 5.645, 0.0], [0.0, 0.0, 44.8]], "symbols": "Be Te Be Te Be Te Be Te Be Te Be Te Be Te Be Te Be Te Be Te La Cd La Cd La Cd La Cd La Cd", "substrate_atoms": 20, "positions_from_the_learned_potential_A": [[2.0, 2.41, 7.55], [0.01, 1.3, 6.91], [0.0, 0.01, 8.99], [2.0, 4.24, 9.08], [2.0, 2.81, 11.07], [0.0, 1.4, 11.04], [0.0, 0.0, 13.04], [2.0, 4.23, 13.04], [2.0, 2.82, 15.03], [0.0, 1.41, 15.03], [0.0, 0.0, 17.03], [2.0, 4.23, 17.03], [2.0, 2.82, 19.02], [0.0, 1.41, 19.02], [3.99, 0.01, 21.01], [1.99, 4.25, 20.98], [1.99, 2.79, 22.88], [3.99, 1.42, 23.07], [3.98, 0.09, 25.18], [1.99, 4.25, 24.83], [3.95, 2.92, 37.89], [1.97, 0.1, 37.81], [3.96, 0.1, 35.18], [1.96, 2.92, 35.3], [3.96, 2.92, 32.54], [1.96, 0.1, 32.54], [3.95, 0.29, 29.93], [1.97, 3.2, 29.73], [3.97, 2.97, 27.03], [1.95, 0.32, 27.37]], "relaxed_positions_A": [[2.0, 2.41, 7.55], [0.01, 1.3, 6.91], [0.0, 0.01, 8.99], [2.0, 4.24, 9.08], [2.0, 2.81, 11.07], [0.0, 1.4, 11.04], [0.0, 0.0, 13.04], [2.0, 4.23, 13.04], [2.0, 2.82, 15.03], [0.0, 1.41, 15.03], [0.0, 0.0, 17.03], [2.0, 4.23, 17.03], [2.0, 2.82, 19.02], [0.0, 1.41, 19.02], [3.99, -0.01, 21.04], [1.99, 4.23, 20.99], [1.99, 2.78, 22.92], [3.99, 1.4, 23.07], [3.98, 0.14, 25.23], [1.99, 4.23, 24.86], [3.98, 3.2, 38.0], [1.99, 0.38, 37.92], [3.98, 0.38, 35.29], [1.98, 3.21, 35.41], [3.98, 3.21, 32.65], [1.98, 0.39, 32.65], [3.98, 0.51, 29.96], [1.98, 3.39, 29.9], [3.98, 3.07, 27.17], [1.98, 0.41, 27.35]], "largest_force_eV_per_A": 0.067}, "run_times": ["structure search with the learned potential PET-MAD and D3 (30 atoms): 73 s on 16 vCPUs (AMD EPYC).", "r²SCAN+rVV10 potentials and edges of a bulk crystal in our DFT code (2 atoms): 4 s on 16 vCPUs (AMD EPYC).", "HSE06 band edges of a bulk crystal in our DFT code (2 atoms): 6 s on 16 vCPUs (Intel Xeon).", "r²SCAN+rVV10 relaxation of a slab in our DFT code, 2 runs (20 to 30 atoms): 13 to 110 s each on 16 vCPUs (Intel Xeon).", "r²SCAN+rVV10 single point of a slab in our DFT code, 2 runs (20 to 30 atoms): 23 to 60 s each on 16 vCPUs (Intel Xeon).", "r²SCAN+rVV10 relaxation of a slab in our DFT code (10 atoms): 62 s on 16 vCPUs (Intel Xeon).", "r²SCAN+rVV10 single point of a slab in our DFT code (10 atoms): 39 s on 16 vCPUs (Intel Xeon)."]}